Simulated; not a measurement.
{"material": "P6₃/mmc BN(0001) on Pm-3m BaZrO₃(100)", "family": "junctions of semiconductors and insulators", "design": {"substrate": "BaZrO3", "film": "BN", "fit": 1}, "method": "One abrupt interface between two stoichiometric slabs in vacuum, at 0 K, with the film strained to the substrate. Indices are on the axes of each space group's standard setting. Each crystal was relaxed beforehand in r²SCAN+rVV10 in VASP. The learned potential PET-MAD ranked its faces and endings, and with D3 chose the arrangement, and but for magnetic metals and some other magnets set the film's thinning and inner displacements and each slab's far face, which DFT holds as they are. r²SCAN+rVV10 in our DFT code (PAW, 480 eV, dipole correction) relaxed up to 6 Å on each side of the interface, and the same atoms of each slab alone, for up to three pairs of endings. The values are those of the pair with the highest work of separation less the cost of its two cuts, which is the potential's less what the bare slabs gain in DFT. Band edges are those of the unstrained bulk crystals in HSE06, plus any spin–orbit shift from r²SCAN in VASP, lined up by the atoms' potentials in each slab's middle, and followed to the interface along any field there.", "check_against_measurements": {"summary": "The valence offsets were compared with published measurements on 103 pairs, whatever face was measured, and the conduction offsets on 40, many of them derived from measured gaps. They were 0.91 and 0.93 eV off (root mean square). Half of the valence offsets were within 0.38 eV, but 19 missed by over 1 eV, and the worst by 3.9 eV. Sorted afterwards, those with a face that is said to be made neutral by a partly filled plane, or with a warning of a field, did no better than predicting no change, and those with a gap of over 6 eV were about 1.2 eV off. The work and the dipole are unchecked. About a fifth of the library was added after this comparison: most of its magnets, ordered alloys and semimetals, every crystal of over 24 atoms, and those with Pr, Nd or a noble gas.", "properties": {"valence offset": {"bar": "missed, with a mean error in a change of 0.92 eV, against a bar of 0.35 and 1.76 for predicting no change", "least_change_taken_as_resolved": "0.95 eV"}, "conduction offset": {"bar": "missed, with a mean error in a change of 0.70 eV, against a bar of 0.35 and 1.42 for predicting no change", "least_change_taken_as_resolved": "0.95 eV"}}}, "warnings": ["Nothing tests how far the two crystals would react in time, or whether this interface could be grown. Other faces, endings or oxygen contents can give very different values."], "substrate": {"formula": "BaZrO3", "space_group": "Pm-3m", "lattice_lengths_A": [4.195, 4.195, 4.195], "face": "(100)", "cells_in_the_ending": 1, "outer_planes_before_relaxing": "ZrO₂, BaO at 2.1 Å", "on_the_relaxed_bare_face": "each element's outermost atom lies at a depth of 0.0 Å for O, 0.0 Å for Zr and 1.9 Å for Ba", "hse06_gap_eV": 4.68, "r2scan_rvv10_gap_without_spin_orbit_coupling_eV": 3.74, "spin_orbit_coupling_included": true, "bare_ionisation_energy_eV": 6.45, "bare_electron_affinity_eV": 1.77}, "film": {"formula": "BN", "space_group": "P6_3/mmc", "lattice_lengths_A": [2.502, 2.502, 6.471], "face": "(0001)", "cells_in_the_ending": 1, "outer_planes_before_relaxing": "BN, BN at 3.2 Å", "on_the_relaxed_bare_face": "each element's outermost atom lies at a depth of 0.0 Å for B and 0.0 Å for N", "note": "The lattice lengths are the unstrained crystal's, and the bare levels the strained film's.", "hse06_gap_eV": 5.52, "r2scan_rvv10_gap_without_spin_orbit_coupling_eV": 4.72, "spin_orbit_coupling_included": false, "bare_ionisation_energy_eV": 6.42, "bare_electron_affinity_eV": 0.9}, "fit": "10 cells of BN(0001) on 3 of BaZrO₃(100), with [1-100] along [010], in 52.8 Å² and 195 atoms; the film is strained by +0.6% and −3.2% in the plane and −0.4% along its normal", "values": {"valence_offset_eV": -0.51, "conduction_offset_eV": 0.33, "work_of_separation_J_per_m2": 0.5, "shortest_distance_across_A": 2.82, "interface_dipole_eV": -0.54, "alignment": "straddling (type I), with the lower conduction edge in BaZrO₃ and the higher valence edge in BaZrO₃"}, "standard_errors": {}, "definitions": {"valence_offset_eV": "The film's valence edge less the substrate's.", "conduction_offset_eV": "The film's conduction edge less the substrate's.", "work_of_separation_J_per_m2": "The energy to part the interface into two relaxed slabs, with the film still strained.", "shortest_distance_across_A": "The shortest distance between an atom of the substrate and one of the film.", "interface_dipole_eV": "How far joining raises the film's levels against the substrate's, from where a common vacuum level puts them."}, "search": ["the learned potential PET-MAD, with D3's dispersion, relaxed 32 placings of 2 pairs of endings, and has a work of separation of 0.41 J/m² for this one", "BaZrO₃ ends, before relaxing and in one cell of its face, in ZrO₂, BaO at 2.1 Å", "BN ends, before relaxing and in one cell of its face, in BN, BN at 3.2 Å"], "other_endings": ["in the same DFT with BaZrO₃ ending in BaO, ZrO₂ at 2.1 Å, which ranks 0.10 J/m² behind: valence offset −1.57 eV, conduction offset −0.74 eV, dipole −0.02 eV and work of separation 0.40 J/m², with a bare ionisation energy of 4.86 eV for BaZrO₃ and B–O nearest across (its joined cell's furthest atom, of Ba, moved 0.18 Å)"], "bonding": "shortest distance across 2.82 Å (N–Zr, the film's atom first); contacts within 1.17 times their covalent radii and 0.7 Å of both atoms' shortest: N–Zr 1.9 per nm² at 2.82 Å", "structure": {"cell_A": [[4.195, 0.0, 0.0], [0.0, 12.584, 0.0], [0.0, 0.0, 51.84]], "symbols": "Ba O Zr O O Ba O Zr O O Ba O Zr O O Ba O Zr O O Ba O Zr O O Ba O Zr O O Ba O Zr O O Ba O Zr O O Ba O Zr O O Ba O Zr O O Ba O Zr O O Ba O Zr O O Ba O Zr O O Ba O Zr O O Ba O Zr O O B N B N B N B N B N B N B N B N B N B N B N B N B N B N B N B N B N B N B N B N B N B N B N B N B N B N B N B N B N B N B N B N B N B N B N B N B N B N B N B N B N B N B N B N B N B N B N B N B N B N B N B N B N B N B N B N B N B N B N B N", "substrate_atoms": 75, "positions_from_the_learned_potential_A": [[0.01, 0.0, 6.96], [2.09, 2.09, 6.81], [2.1, 2.1, 8.85], [4.19, 2.09, 8.87], [2.1, 12.58, 8.87], [0.0, 12.58, 11.02], [2.1, 2.1, 11.0], [2.1, 2.1, 13.09], [0.0, 2.1, 13.09], [2.1, 0.0, 13.09], [0.0, 0.0, 15.19], [2.1, 2.1, 15.19], [2.1, 2.1, 17.28], [0.0, 2.1, 17.28], [2.1, 0.0, 17.28], [0.0, 0.0, 19.38], [2.1, 2.1, 19.38], [2.1, 2.1, 21.46], [0.0, 2.09, 21.46], [2.1, 12.58, 21.46], [4.19, 0.01, 23.65], [2.1, 2.1, 23.58], [2.11, 2.1, 25.58], [0.0, 2.09, 25.59], [2.08, 12.58, 25.56], [0.01, 4.2, 6.96], [2.09, 6.29, 6.81], [2.1, 6.29, 8.85], [4.19, 6.29, 8.87], [2.1, 4.19, 8.87], [0.0, 4.19, 11.02], [2.1, 6.29, 11.0], [2.1, 6.29, 13.09], [0.0, 6.29, 13.09], [2.1, 4.19, 13.09], [0.0, 4.19, 15.19], [2.1, 6.29, 15.19], [2.1, 6.29, 17.28], [0.0, 6.29, 17.28], [2.1, 4.19, 17.28], [0.0, 4.19, 19.38], [2.1, 6.29, 19.38], [2.1, 6.29, 21.46], [0.0, 6.29, 21.46], [2.1, 4.19, 21.45], [0.01, 4.19, 23.67], [2.1, 6.28, 23.58], [2.1, 6.31, 25.56], [4.19, 6.31, 25.59], [2.09, 4.2, 25.59], [0.01, 8.39, 6.96], [2.09, 10.48, 6.81], [2.1, 10.49, 8.85], [4.19, 10.48, 8.87], [2.1, 8.39, 8.87], [0.0, 8.39, 11.02], [2.1, 10.49, 11.0], [2.1, 10.49, 13.09], [0.0, 10.49, 13.09], [2.1, 8.39, 13.09], [0.0, 8.39, 15.19], [2.1, 10.49, 15.19], [2.1, 10.49, 17.28], [0.0, 10.49, 17.28], [2.1, 8.39, 17.28], [0.0, 8.39, 19.38], [2.1, 10.49, 19.38], [2.09, 10.49, 21.45], [4.19, 10.48, 21.45], [2.1, 8.39, 21.46], [4.19, 8.39, 23.64], [2.08, 10.49, 23.57], [2.08, 10.49, 25.54], [4.17, 10.48, 25.58], [2.08, 8.39, 25.54], [2.31, 11.96, 45.03], [1.62, 0.63, 45.03], [1.58, 0.62, 41.72], [2.26, 11.94, 41.72], [2.28, 11.96, 38.41], [1.6, 0.63, 38.41], [1.59, 0.63, 35.18], [2.28, 11.96, 35.18], [2.35, 11.96, 31.88], [1.66, 0.63, 31.88], [1.66, 0.62, 28.52], [2.35, 11.95, 28.64], [2.31, 1.89, 45.03], [1.62, 3.15, 45.03], [1.58, 3.14, 41.72], [2.26, 1.88, 41.72], [2.28, 1.89, 38.41], [1.6, 3.15, 38.41], [1.59, 3.15, 35.18], [2.28, 1.89, 35.18], [2.35, 1.89, 31.89], [1.66, 3.15, 31.89], [1.66, 3.15, 28.59], [2.35, 1.89, 28.36], [0.21, 0.63, 45.03], [3.72, 1.89, 45.03], [3.67, 1.88, 41.72], [0.17, 0.62, 41.72], [0.18, 0.63, 38.41], [3.69, 1.89, 38.41], [3.69, 1.89, 35.18], [0.18, 0.63, 35.18], [0.25, 0.63, 31.88], [3.76, 1.89, 31.89], [3.77, 1.88, 28.51], [0.25, 0.63, 28.6], [2.31, 4.41, 45.03], [1.62, 5.67, 45.03], [1.58, 5.65, 41.72], [2.26, 4.39, 41.72], [2.28, 4.41, 38.41], [1.6, 5.67, 38.41], [1.59, 5.67, 35.18], [2.28, 4.41, 35.18], [2.35, 4.41, 31.89], [1.66, 5.67, 31.88], [1.66, 5.65, 28.63], [2.35, 4.4, 28.73], [0.21, 3.15, 45.03], [3.72, 4.41, 45.03], [3.67, 4.39, 41.72], [0.17, 3.14, 41.72], [0.18, 3.15, 38.41], [3.69, 4.41, 38.41], [3.69, 4.41, 35.18], [0.18, 3.15, 35.18], [0.25, 3.15, 31.89], [3.76, 4.41, 31.89], [3.76, 4.4, 28.69], [0.25, 3.14, 28.65], [2.31, 6.93, 45.03], [1.62, 8.18, 45.03], [1.58, 8.17, 41.72], [2.26, 6.91, 41.72], [2.28, 6.93, 38.41], [1.6, 8.18, 38.41], [1.59, 8.18, 35.18], [2.28, 6.93, 35.18], [2.35, 6.93, 31.87], [1.66, 8.18, 31.86], [1.66, 8.17, 28.46], [2.35, 6.9, 28.39], [0.21, 5.67, 45.03], [3.72, 6.93, 45.03], [3.67, 6.91, 41.72], [0.17, 5.65, 41.72], [0.18, 5.67, 38.41], [3.69, 6.93, 38.41], [3.69, 6.93, 35.18], [0.18, 5.67, 35.18], [0.25, 5.67, 31.88], [3.76, 6.93, 31.88], [3.77, 6.91, 28.52], [0.25, 5.66, 28.69], [2.31, 9.44, 45.03], [1.62, 10.7, 45.03], [1.58, 10.69, 41.72], [2.26, 9.43, 41.72], [2.28, 9.44, 38.41], [1.6, 10.7, 38.41], [1.59, 10.7, 35.18], [2.28, 9.44, 35.18], [2.35, 9.44, 31.87], [1.66, 10.7, 31.87], [1.66, 10.69, 28.66], [2.35, 9.44, 28.51], [0.21, 8.18, 45.03], [3.72, 9.44, 45.03], [3.67, 9.43, 41.72], [0.17, 8.17, 41.72], [0.18, 8.19, 38.41], [3.69, 9.44, 38.41], [3.69, 9.44, 35.18], [0.18, 8.18, 35.18], [0.25, 8.18, 31.87], [3.76, 9.44, 31.87], [3.77, 9.43, 28.58], [0.25, 8.17, 28.54], [0.21, 10.7, 45.03], [3.72, 11.96, 45.03], [3.67, 11.94, 41.72], [0.17, 10.69, 41.72], [0.18, 10.7, 38.41], [3.69, 11.96, 38.41], [3.69, 11.96, 35.18], [0.18, 10.7, 35.18], [0.25, 10.7, 31.87], [3.76, 11.96, 31.88], [3.77, 11.95, 28.65], [0.25, 10.69, 28.72]], "relaxed_positions_A": [[0.01, 0.0, 6.96], [2.09, 2.09, 6.81], [2.1, 2.1, 8.85], [4.19, 2.09, 8.87], [2.1, 12.58, 8.87], [0.0, 12.58, 11.02], [2.1, 2.1, 11.0], [2.1, 2.1, 13.09], [0.0, 2.1, 13.09], [2.1, 0.0, 13.09], [0.0, 0.0, 15.19], [2.1, 2.1, 15.19], [2.1, 2.1, 17.28], [0.0, 2.1, 17.28], [2.1, 0.0, 17.28], [0.0, 0.0, 19.38], [2.1, 2.1, 19.38], [2.1, 2.1, 21.46], [0.0, 2.1, 21.47], [2.1, 12.58, 21.46], [4.2, 0.01, 23.65], [2.1, 2.1, 23.58], [2.11, 2.09, 25.58], [0.0, 2.09, 25.6], [2.09, 12.58, 25.57], [0.01, 4.2, 6.96], [2.09, 6.29, 6.81], [2.1, 6.29, 8.85], [4.19, 6.29, 8.87], [2.1, 4.19, 8.87], [0.0, 4.19, 11.02], [2.1, 6.29, 11.0], [2.1, 6.29, 13.09], [0.0, 6.29, 13.09], [2.1, 4.19, 13.09], [0.0, 4.19, 15.19], [2.1, 6.29, 15.19], [2.1, 6.29, 17.28], [0.0, 6.29, 17.28], [2.1, 4.19, 17.28], [0.0, 4.19, 19.38], [2.1, 6.29, 19.38], [2.1, 6.29, 21.46], [0.0, 6.29, 21.46], [2.1, 4.19, 21.46], [0.01, 4.19, 23.66], [2.1, 6.28, 23.58], [2.11, 6.3, 25.57], [4.19, 6.31, 25.6], [2.09, 4.19, 25.6], [0.01, 8.39, 6.96], [2.09, 10.48, 6.81], [2.1, 10.49, 8.85], [4.19, 10.48, 8.87], [2.1, 8.39, 8.87], [0.0, 8.39, 11.02], [2.1, 10.49, 11.0], [2.1, 10.49, 13.09], [0.0, 10.49, 13.09], [2.1, 8.39, 13.09], [0.0, 8.39, 15.19], [2.1, 10.49, 15.19], [2.1, 10.49, 17.28], [0.0, 10.49, 17.28], [2.1, 8.39, 17.28], [0.0, 8.39, 19.38], [2.1, 10.49, 19.38], [2.1, 10.49, 21.46], [4.2, 10.49, 21.46], [2.1, 8.39, 21.47], [4.2, 8.38, 23.64], [2.1, 10.49, 23.58], [2.1, 10.48, 25.56], [4.19, 10.48, 25.6], [2.09, 8.39, 25.54], [2.3, 11.96, 44.99], [1.61, 0.63, 44.99], [1.57, 0.62, 41.68], [2.26, 11.94, 41.68], [2.28, 11.96, 38.37], [1.59, 0.63, 38.37], [1.59, 0.63, 35.14], [2.27, 11.96, 35.14], [2.36, 11.96, 31.87], [1.67, 0.63, 31.87], [1.64, 0.62, 28.53], [2.33, 11.95, 28.64], [2.3, 1.89, 44.99], [1.61, 3.15, 44.99], [1.57, 3.14, 41.68], [2.26, 1.88, 41.68], [2.28, 1.89, 38.37], [1.59, 3.15, 38.37], [1.59, 3.15, 35.14], [2.27, 1.89, 35.14], [2.36, 1.89, 31.88], [1.67, 3.15, 31.88], [1.64, 3.16, 28.59], [2.33, 1.89, 28.38], [0.2, 0.63, 44.99], [3.71, 1.89, 44.99], [3.67, 1.88, 41.68], [0.16, 0.62, 41.68], [0.18, 0.63, 38.37], [3.69, 1.89, 38.37], [3.69, 1.89, 35.14], [0.18, 0.63, 35.14], [0.26, 0.63, 31.87], [3.77, 1.89, 31.87], [3.75, 1.89, 28.51], [0.23, 0.63, 28.59], [2.3, 4.41, 44.99], [1.61, 5.67, 44.99], [1.57, 5.65, 41.68], [2.26, 4.39, 41.68], [2.28, 4.41, 38.37], [1.59, 5.67, 38.37], [1.59, 5.67, 35.14], [2.27, 4.41, 35.14], [2.36, 4.41, 31.88], [1.67, 5.67, 31.87], [1.64, 5.65, 28.63], [2.33, 4.4, 28.72], [0.2, 3.15, 44.99], [3.71, 4.41, 44.99], [3.67, 4.39, 41.68], [0.16, 3.14, 41.68], [0.18, 3.15, 38.37], [3.69, 4.41, 38.37], [3.69, 4.41, 35.14], [0.18, 3.15, 35.14], [0.26, 3.15, 31.88], [3.77, 4.41, 31.88], [3.74, 4.4, 28.67], [0.23, 3.14, 28.64], [2.3, 6.93, 44.99], [1.61, 8.18, 44.99], [1.57, 8.17, 41.68], [2.26, 6.91, 41.68], [2.28, 6.93, 38.37], [1.59, 8.18, 38.37], [1.59, 8.18, 35.14], [2.27, 6.93, 35.14], [2.36, 6.92, 31.87], [1.67, 8.18, 31.86], [1.64, 8.18, 28.44], [2.33, 6.9, 28.39], [0.2, 5.67, 44.99], [3.71, 6.93, 44.99], [3.67, 6.91, 41.68], [0.16, 5.65, 41.68], [0.18, 5.67, 38.37], [3.69, 6.93, 38.37], [3.69, 6.93, 35.14], [0.18, 5.67, 35.14], [0.26, 5.67, 31.87], [3.77, 6.93, 31.87], [3.75, 6.92, 28.5], [0.23, 5.66, 28.67], [2.3, 9.44, 44.99], [1.61, 10.7, 44.99], [1.57, 10.69, 41.68], [2.26, 9.43, 41.68], [2.28, 9.44, 38.37], [1.59, 10.7, 38.37], [1.59, 10.7, 35.14], [2.27, 9.44, 35.14], [2.36, 9.44, 31.86], [1.67, 10.7, 31.87], [1.64, 10.7, 28.66], [2.33, 9.45, 28.5], [0.2, 8.18, 44.99], [3.71, 9.44, 44.99], [3.67, 9.43, 41.68], [0.16, 8.17, 41.68], [0.18, 8.19, 38.37], [3.69, 9.44, 38.37], [3.69, 9.44, 35.14], [0.18, 8.18, 35.14], [0.26, 8.18, 31.86], [3.77, 9.44, 31.87], [3.75, 9.44, 28.56], [0.23, 8.18, 28.52], [0.2, 10.7, 44.99], [3.71, 11.96, 44.99], [3.67, 11.94, 41.68], [0.16, 10.69, 41.68], [0.18, 10.7, 38.37], [3.69, 11.96, 38.37], [3.69, 11.96, 35.14], [0.18, 10.7, 35.14], [0.26, 10.7, 31.87], [3.77, 11.96, 31.87], [3.75, 11.95, 28.64], [0.23, 10.69, 28.7]], "largest_force_eV_per_A": 0.078}, "run_times": ["structure search with the learned potential PET-MAD and D3 (195 atoms): 674 s on 16 vCPUs (AMD EPYC).", "r²SCAN+rVV10 potentials and edges of a bulk crystal in our DFT code, 2 runs (4 to 5 atoms): 3 to 5 s each on 16 vCPUs (AMD EPYC).", "HSE06 band edges of a bulk crystal in our DFT code, 2 runs (4 to 5 atoms): 4 to 5 s each on 16 vCPUs (AMD EPYC).", "r²SCAN+rVV10 relaxation of a slab in our DFT code, 5 runs (75 to 195 atoms): 34 to 845 s each on 16 vCPUs (AMD EPYC, Intel Xeon).", "r²SCAN+rVV10 single point of a slab in our DFT code, 5 runs (75 to 195 atoms): 37 to 183 s each on 16 vCPUs (AMD EPYC)."]}